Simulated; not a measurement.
{"material": "amorphous Si₇₉Sr₂₁ oxynitride with 23% N", "family": "silicate, aluminate and oxynitride glasses", "design": {"Al": 0, "Mg": 0, "Sr": 21, "La": 0, "Y": 0, "Sc": 0, "Ta": 0, "Ti": 0, "nitrogen": 23}, "nominal_atomic_percent": {"Si": 30.32, "Sr": 8.06, "O": 47.45, "N": 14.17}, "method": "One small cell of this glass, which a learned potential quenched from the melt. r²SCAN in the DFT code relaxed the atoms without spin, in a cell whose volume the potential had set, and HSE06 was run on the result. A gap lies between a cell's highest filled and lowest empty levels at Γ, so tail and defect states count. The formation energy is from the elements' crystals and O₂ and N₂ molecules, with no correction. The quench is many orders of magnitude faster than any real melt's, and the glass has no hydrogen or pores, so a deposited film may be denser or lighter. This composition may crystallise, unmix or lose nitrogen when it is really melted.", "check_against_measurements": "None of these values has been checked against measurements.", "atoms_in_the_cell": {"N": 12, "O": 39, "Si": 25, "Sr": 7}, "shows_crystalline_order": false, "formation_energy_ev_per_atom": -2.513, "r2scan_gap_ev": 3.441, "hse06_gap_ev": 4.342, "relaxation": {"converged": true, "steps": 7, "energy_change_ev": -0.166, "largest_force_left_ev_per_angstrom": 0.041}, "structure_from_the_learned_potential": {"cubic_cell_side_angstrom": 10.508, "positions_angstrom": {"N": [[2.146, 8.134, 6.532], [10.057, 8.089, 7.798], [10.214, 8.548, 4.929], [7.106, 7.157, 7.495], [10.181, 1.73, 9.767], [1.508, 8.754, 2.709], [3.454, 5.381, 6.58], [3.131, 0.668, 2.999], [4.679, 5.024, 9.195], [7.413, 9.434, 2.925], [0.148, 3.128, 7.399], [8.799, 5.39, 7.177]], "O": [[3.606, 10.475, 5.612], [9.462, 7.66, 2.527], [7.058, 3.227, 0.359], [0.051, 5.26, 1.659], [8.945, 0.48, 1.232], [6.886, 9.828, 8.105], [7.595, 8.61, 0.724], [7.123, 6.506, 2.429], [0.891, 6.35, 3.699], [0.201, 10.353, 6.454], [10.254, 9.488, 10.084], [8.91, 4.746, 3.314], [4.161, 8.093, 4.578], [6.366, 0.581, 0.744], [0.26, 4.365, 9.865], [5.829, 0.486, 4.275], [0.895, 5.81, 7.299], [4.416, 2.431, 4.553], [0.433, 0.522, 3.8], [7.259, 6.058, 5.0], [0.895, 3.491, 3.119], [8.526, 0.377, 4.955], [3.781, 4.511, 3.135], [1.099, 0.611, 1.3], [2.79, 6.951, 8.779], [2.198, 2.744, 9.395], [3.371, 0.476, 8.554], [8.848, 7.001, 9.578], [4.783, 8.608, 7.111], [6.079, 4.572, 6.903], [4.632, 2.136, 10.097], [0.026, 4.56, 5.166], [2.501, 5.388, 0.445], [6.945, 8.947, 5.551], [4.483, 7.163, 0.33], [6.441, 4.091, 3.55], [4.102, 2.927, 7.552], [0.708, 7.087, 10.35], [5.128, 2.526, 2.038]], "Si": [[4.955, 3.469, 3.376], [10.2, 7.997, 9.526], [2.4, 6.492, 7.228], [7.452, 5.336, 3.593], [3.575, 2.013, 8.814], [1.654, 10.414, 2.764], [0.581, 2.942, 9.005], [10.324, 4.66, 6.777], [7.127, 10.087, 4.45], [5.878, 2.195, 0.632], [0.316, 7.877, 3.443], [7.921, 7.946, 2.248], [3.648, 8.825, 5.879], [0.11, 4.872, 3.466], [0.859, 5.545, 0.317], [4.536, 4.566, 7.588], [8.762, 6.939, 7.912], [0.515, 8.659, 6.485], [4.194, 0.753, 4.281], [10.069, 10.269, 4.903], [3.648, 6.112, 9.901], [6.435, 8.687, 7.071], [10.34, 0.436, 0.282], [7.548, 10.157, 1.367], [7.193, 5.677, 6.573]], "Sr": [[3.383, 6.938, 2.742], [6.701, 5.818, 10.333], [2.599, 2.803, 1.5], [4.746, 9.429, 9.571], [9.264, 3.11, 1.335], [8.836, 0.989, 7.711], [2.269, 3.381, 5.382]]}}, "structure_relaxed_by_dft": {"cubic_cell_side_angstrom": 10.508, "positions_angstrom": {"N": [[2.166, 8.133, 6.508], [10.043, 8.108, 7.776], [10.258, 8.561, 4.902], [7.064, 7.171, 7.495], [10.203, 1.725, 9.775], [1.526, 8.73, 2.678], [3.442, 5.359, 6.606], [3.149, 0.648, 2.968], [4.673, 5.003, 9.213], [7.452, 9.434, 2.947], [0.163, 3.164, 7.418], [8.795, 5.426, 7.178]], "O": [[3.589, 10.504, 5.585], [9.469, 7.645, 2.51], [7.058, 3.202, 0.337], [0.045, 5.28, 1.661], [8.952, 0.468, 1.225], [6.902, 9.839, 8.143], [7.594, 8.601, 0.749], [7.118, 6.514, 2.442], [0.89, 6.34, 3.714], [0.202, 10.361, 6.45], [10.244, 9.489, 10.077], [8.906, 4.745, 3.321], [4.208, 8.15, 4.564], [6.377, 0.57, 0.772], [0.248, 4.351, 9.894], [5.843, 0.487, 4.24], [0.899, 5.84, 7.318], [4.416, 2.429, 4.526], [0.474, 0.507, 3.802], [7.249, 6.053, 5.009], [0.878, 3.491, 3.125], [8.54, 0.397, 4.961], [3.784, 4.501, 3.089], [1.104, 0.593, 1.302], [2.841, 6.976, 8.783], [2.212, 2.767, 9.399], [3.267, 0.48, 8.547], [8.82, 7.032, 9.554], [4.776, 8.662, 7.113], [6.094, 4.551, 6.938], [4.643, 2.059, 10.075], [0.023, 4.574, 5.187], [2.484, 5.398, 0.437], [6.949, 8.983, 5.586], [4.503, 7.126, 0.353], [6.43, 4.101, 3.518], [4.107, 2.904, 7.556], [0.706, 7.083, 10.316], [5.125, 2.529, 2.014]], "Si": [[4.942, 3.463, 3.354], [10.185, 7.997, 9.512], [2.411, 6.503, 7.24], [7.446, 5.34, 3.6], [3.559, 1.996, 8.803], [1.678, 10.384, 2.752], [0.6, 2.952, 9.019], [10.335, 4.697, 6.791], [7.142, 10.094, 4.463], [5.87, 2.177, 0.614], [0.338, 7.858, 3.421], [7.932, 7.943, 2.263], [3.662, 8.856, 5.856], [0.111, 4.873, 3.487], [0.854, 5.552, 0.321], [4.527, 4.545, 7.599], [8.733, 6.982, 7.89], [0.538, 8.666, 6.464], [4.201, 0.757, 4.256], [10.082, 10.277, 4.896], [3.65, 6.104, 9.918], [6.421, 8.727, 7.097], [10.356, 0.43, 0.287], [7.554, 10.149, 1.379], [7.174, 5.683, 6.585]], "Sr": [[3.401, 6.936, 2.777], [6.668, 5.772, 10.312], [2.596, 2.799, 1.502], [4.586, 9.392, 9.543], [9.285, 3.123, 1.337], [8.841, 0.953, 7.742], [2.23, 3.296, 5.447]]}}, "run_times": ["a learned potential's quench at 7 K/ps in LAMMPS, 4 melts to a run, 4 runs (396 atoms): 3,442 to 4,117 s each on 4 vCPUs (AMD EPYC).", "a learned potential's quench of 6 small cells in LAMMPS (83 atoms): 273 s on 4 vCPUs (AMD EPYC).", "r²SCAN relaxation, 6 runs (76 to 83 atoms): 41 to 82 s each on 16 vCPUs (AMD EPYC, Intel Xeon).", "r²SCAN single point, 6 runs (76 to 83 atoms): 9 to 15 s each on 16 vCPUs (Intel Xeon).", "HSE06 single point, 6 runs (76 to 83 atoms): 10 to 40 s each on 16 vCPUs (AMD EPYC, Intel Xeon)."]}